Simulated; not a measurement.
{"formula": "La2RhGe3", "space_group": "Pmm2", "property": "plasma frequency and Fermi velocity", "method": {"name": "r²SCAN", "program": "The DFT code and BoltzTraP2 26.3.1", "known_error": "In our tests on 28 metals, its plasma frequencies missed the measured ones by 13% in the median and were mostly too high, most of all in the magnets Fe and FeSn, at 1.7 and 2.6 times the measured."}, "notes": ["BoltzTraP2 interpolated the bands from 1694 irreducible k-points. The sums over the Fermi surface are at 300 K, without spin–orbit coupling. The plasma frequency is Drude's, unscreened. All electrons are taken to have one mean free path λ, which isn't calculated. Correlations that make electrons heavier are left out."], "structure": {"cell": {"a": 4.303, "b": 4.337, "c": 7.404}, "sites": [["La", "1a", 0, 0, 0], ["La", "1b", 0, 0.5, 0.4845], ["Rh", "1c", 0.5, 0, 0.318], ["Ge", "1c", 0.5, 0, 0.6468], ["Ge", "1d", 0.5, 0.5, 0.164], ["Ge", "1d", 0.5, 0.5, 0.8263]], "relaxed_in": "r²SCAN", "starting_structure": "a guess, made by putting other elements into another crystal's structure, and relaxing or resizing it with learned potentials"}, "values": {"plasma_frequency_eV": 2.55, "rms_fermi_velocity_1e5_m_per_s": 3.83, "resistivity_times_mean_free_path_1e-16_ohm_m2": 30.5, "lowest_plasma_frequency_eV": 1.95, "highest_plasma_frequency_eV": 2.89, "resistivity_times_mean_free_path_along_best_axis_1e-16_ohm_m2": 24.5, "resistivity_times_mean_free_path_along_worst_axis_1e-16_ohm_m2": 50.7}, "ground_state": {"method": "r²SCAN", "program": "dft", "energy_above_hull_meV_per_atom": 48, "magnetic_order": "none"}, "notes_on_the_results": {"notes": ["The plasma frequency is 2.89 eV along b, 2.71 along a and 1.95 along c, with a root mean square of 2.55. On their own k-mesh, these sums have 0.39 states per eV and atom at the Fermi level.", "The resistivity times λ is 24.5 × 10⁻¹⁶ Ω m² along a, 26.5 along b and 50.7 along c, with a harmonic mean of 30.5.", "The remaining notes are on the crystal's structure and ground state.", "The crystal lies 48 meV per atom above another structure of this formula, one built by analogy with a form of La₂RhSi₃, in space group P6/mmm."]}, "run_times": {"this_property": ["r²SCAN single point with band energies (6 atoms, 336 k-points, bands at 105 k-points): 28 s on 4 vCPUs (Intel Xeon).", "r²SCAN single point with band energies, 6 runs (6 atoms, 336 k-points): from 7 s (bands at 252 k-points) to 88 s (bands at 1,694 k-points) on 16 vCPUs, summing to 2.3 min.", "BoltzTraP2, band interpolation and Boltzmann transport, 4 runs (6 atoms): from 3 s (5 bands, 105 irreducible k-points) to 13 s (5 bands, 1,694 irreducible k-points) on 4 vCPUs (AMD EPYC), summing to 22 s.", "Together these used 40 vCPU-minutes."]}}